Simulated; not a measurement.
{"series": "Pairs of a vacancy of O with a defect on a site of Be in wurtzite BeO, at the charge -1", "what_changes": "the partner", "about": "These values are gathered from the members' own records, and the series may have further members that aren't given here. A pair of members is compared in the methods that have both. The methods disagree on it if two put it in opposite orders, each by more than any stated margin, and it's otherwise too close to tell if one is within that margin. Signs are counted likewise. A percentage is null where the mean size is within the margin. Agreement between methods doesn't show that they're right.", "quantities": [{"quantity": "the relaxation volume with the Fermi level tied to the valence band's edge, in Å³", "methods_and_checks": ["Plane-wave PAW DFT, from supercells' stresses, with each method on its own lattice. Against measurements, and as a share of their mean size, HSE06 missed the volumes of 12 dopants in Si, Ge, GaAs and diamond by 20% on average, the pressure shifts of 16 levels in Si, Ge, GaAs and InP by 19%, and the traceless dipoles of 6 defects in Si and diamond by 26%, with every clear sign right. Most of those levels' shifts are largely the band's own. No other host was checked, and so no oxide or nitride."], "members": [{"member": "Li on a site of Be", "HSE06": 2.4, "DD-r²SCAN": 2.4, "r²SCAN": 2.3}, {"member": "a vacancy of Be", "HSE06": 2.9, "DD-r²SCAN": 2.7, "r²SCAN": 2.6}], "agreement": {"margin": 0.7, "all methods": {"on_each_member's_sign": {"agree": 2, "disagree": 0}, "on_each_pair's_order": {"agree": 0, "disagree": 0, "too_close_to_tell": 1}}, "DD-r²SCAN against HSE06": {"on_each_member's_sign": {"agree": 2, "disagree": 0}, "on_each_pair's_order": {"agree": 0, "disagree": 0, "too_close_to_tell": 1}, "mean_difference": -0.1, "mean_absolute_difference_as_percent_of_the_mean_size": 3.8, "mean_absolute_difference_in_changes_between_members_as_percent_of_their_mean_size": null}, "r²SCAN against HSE06": {"on_each_member's_sign": {"agree": 2, "disagree": 0}, "on_each_pair's_order": {"agree": 0, "disagree": 0, "too_close_to_tell": 1}, "mean_difference": -0.2, "mean_absolute_difference_as_percent_of_the_mean_size": 7.5, "mean_absolute_difference_in_changes_between_members_as_percent_of_their_mean_size": null}}}]}